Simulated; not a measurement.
{"material": "I-42d AgAlS₂(101) on R3m GeTe(11-20)", "family": "junctions of semiconductors and insulators", "design": {"substrate": "GeTe", "film": "AgAlS2", "fit": 1}, "method": "One abrupt interface between two stoichiometric slabs in vacuum, at 0 K, with the film strained to the substrate. Indices are on the axes of each space group's standard setting. Each crystal was relaxed beforehand in r²SCAN+rVV10 in VASP. The learned potential PET-MAD ranked its faces and endings, and with D3 chose the arrangement, and but for magnetic metals and some other magnets set the film's thinning and inner displacements and each slab's far face, which DFT holds as they are. r²SCAN+rVV10 in our DFT code (PAW, 480 eV, dipole correction) relaxed up to 6 Å on each side of the interface, and the same atoms of each slab alone, for up to three pairs of endings. The values are those of the pair with the highest work of separation less the cost of its two cuts, which is the potential's less what the bare slabs gain in DFT. Band edges are those of the unstrained bulk crystals in HSE06, plus any spin–orbit shift, lined up by the atoms' potentials in each slab's middle, and followed to the interface along any field there. The spin–orbit shifts of GeTe are HSE06's own, on that build. They're how far the whole zone's edges move, against the mean potential, when the coupling is turned on. The spin–orbit shifts of AgAlS₂ are from r²SCAN in VASP.", "check_against_measurements": {"summary": "The valence offsets were compared with published measurements on 103 pairs, whatever face was measured, and the conduction offsets on 40, many of them derived from measured gaps. They were 0.91 and 0.93 eV off (root mean square). Half of the valence offsets were within 0.38 eV, but 19 missed by over 1 eV, and the worst by 3.9 eV. Sorted afterwards, those with a face that is said to be made neutral by a partly filled plane, or with a warning of a field, did no better than predicting no change, and those with a gap of over 6 eV were about 1.2 eV off. The work and the dipole are unchecked. About a fifth of the library was added after this comparison: most of its magnets, ordered alloys and semimetals, every crystal of over 24 atoms, and those with Pr, Nd or a noble gas.", "properties": {"valence offset": {"bar": "missed, with a mean error in a change of 0.92 eV, against a bar of 0.35 and 1.76 for predicting no change", "least_change_taken_as_resolved": "0.95 eV"}, "conduction offset": {"bar": "missed, with a mean error in a change of 0.70 eV, against a bar of 0.35 and 1.42 for predicting no change", "least_change_taken_as_resolved": "0.95 eV"}}}, "known_limit": "Our DFT code often warns that a k-mesh, which is shifted off Γ, lacks the crystal's symmetry. For 107 bulk crystals with that warning, the HSE06 gaps were within 0.1 eV of VASP's. Its effect on the slabs is untested.", "warnings": ["Nothing tests how far the two crystals would react in time, or whether this interface could be grown. Other faces, endings or oxygen contents can give very different values."], "caution": "Some of these results are doubtful; see the notes after them.", "substrate": {"formula": "GeTe", "space_group": "R3m", "lattice_lengths_A": [4.177, 4.177, 10.751], "face": "(11-20)", "cells_in_the_ending": 1, "outer_planes_before_relaxing": "GeTe, GeTe at 2.1 Å", "on_the_relaxed_bare_face": "each element's outermost atom lies at a depth of 0.0 Å for Te and 0.2 Å for Ge", "hse06_gap_eV": 0.6, "r2scan_rvv10_gap_without_spin_orbit_coupling_eV": 0.55, "spin_orbit_coupling_included": true, "bare_ionisation_energy_eV": 4.66, "bare_electron_affinity_eV": 4.06}, "film": {"formula": "AgAlS2", "space_group": "I-42d", "lattice_lengths_A": [5.707, 5.707, 10.278], "face": "(101)", "cells_in_the_ending": 1, "outer_planes_before_relaxing": "Ag, S at 0.6 Å, Ag at 1.2 Å, S at 2.1 Å", "on_the_relaxed_bare_face": "each element's outermost atom lies at a depth of 0.0 Å for S, 0.4 Å for Ag and 2.0 Å for Al", "note": "The lattice lengths are the unstrained crystal's, and the bare levels the strained film's.", "hse06_gap_eV": 3.19, "r2scan_rvv10_gap_without_spin_orbit_coupling_eV": 2.51, "spin_orbit_coupling_included": true, "bare_ionisation_energy_eV": 6.66, "bare_electron_affinity_eV": 3.46}, "fit": "3 cells of AgAlS₂(101) on 4 of GeTe(11-20), with [13-1] along [4-40-1], in 103.7 Å² and 184 atoms; the film is strained by +4.0% and −0.9% in the plane and −1.6% along its normal", "values": {"valence_offset_eV": -1.7, "conduction_offset_eV": 0.89, "work_of_separation_J_per_m2": 0.67, "shortest_distance_across_A": 2.42, "interface_dipole_eV": 0.3, "alignment": "straddling (type I), with the lower conduction edge in GeTe and the higher valence edge in GeTe"}, "standard_errors": {}, "definitions": {"valence_offset_eV": "The film's valence edge less the substrate's.", "conduction_offset_eV": "The film's conduction edge less the substrate's.", "work_of_separation_J_per_m2": "The energy to part the interface into two relaxed slabs, with the film still strained.", "shortest_distance_across_A": "The shortest distance between an atom of the substrate and one of the film.", "interface_dipole_eV": "How far joining raises the film's levels against the substrate's, from where a common vacuum level puts them."}, "search": ["the learned potential PET-MAD, with D3's dispersion, relaxed 32 placings of 2 pairs of endings, and has a work of separation of 0.69 J/m² for this one", "GeTe ends, before relaxing and in one cell of its face, in GeTe, GeTe at 2.1 Å", "AgAlS₂ ends, before relaxing and in one cell of its face, in Ag, S at 0.6 Å, Ag at 1.2 Å, S at 2.1 Å"], "other_endings": ["in the same DFT with AgAlS₂ ending in S, Al at 0.4 Å, S at 1.0 Å, Al at 1.7 Å, which ranks 0.11 J/m² behind: valence offset −1.51 eV, conduction offset +1.08 eV, dipole +0.87 eV and work of separation 0.53 J/m², with a bare ionisation energy of 7.04 eV for AgAlS₂ and S–Ge nearest across (its joined cell's furthest atom, of Te, moved 0.79 Å)"], "bonding": "shortest distance across 2.42 Å (S–Ge, the film's atom first); contacts within 1.17 times their covalent radii and 0.7 Å of both atoms' shortest: S–Ge 1.9 per nm² at 2.42–2.43 Å, Ag–Ge 1.9 per nm² at 2.61–2.70 Å, Ag–Te 5.8 per nm² at 2.81–2.93 Å", "structure": {"cell_A": [[-8.358, 6.002, 0.0], [-8.92, -6.002, 0.0], [0.0, 0.0, 56.0]], "symbols": "Ge Te Ge Te Ge Te Ge Te Ge Te Ge Te Ge Te Ge Te Ge Te Ge Te Ge Te Ge Te Ge Te Ge Te Ge Te Ge Te Ge Te Ge Te Ge Te Ge Te Ge Te Ge Te Ge Te Ge Te Ge Te Ge Te Ge Te Ge Te Ge Te Ge Te Ge Te Ge Te Ge Te Ge Te Ge Te Ge Te Ge Te Ge Te Ge Te Ge Te Ge Te Ge Te Ge Te Ge Te S Al S Al S Ag S Ag S Al S Al S Ag S Ag S Al S Al S Ag S Ag S Al S Al S Ag S Ag S Al S Al S Ag S Ag S Al S Al S Ag S Ag S Al S Al S Ag S Ag S Al S Al S Ag S Ag S Al S Al S Ag S Ag S Al S Al S Ag S Ag S Al S Al S Ag S Ag S Al S Al S Ag S Ag", "substrate_atoms": 88, "positions_from_the_learned_potential_A": [[-0.3, 0.07, 7.59], [-8.85, 2.76, 7.32], [-10.88, 2.94, 9.2], [-2.52, -0.22, 9.39], [-9.01, -5.92, 11.67], [-8.82, 2.79, 11.59], [-10.68, 2.99, 13.65], [-2.47, -0.21, 13.65], [-8.38, 5.99, 15.74], [-8.81, 2.79, 15.74], [-10.68, 2.99, 17.83], [-2.47, -0.21, 17.83], [-8.38, 5.99, 19.91], [-8.81, 2.79, 19.91], [-10.68, 2.99, 22.0], [-2.47, -0.21, 22.0], [-0.08, 0.01, 23.98], [-8.82, 2.79, 24.12], [-10.86, 2.84, 26.48], [-2.42, -0.28, 26.24], [-9.04, -5.9, 27.93], [-9.01, 2.7, 28.57], [-13.26, 0.07, 7.59], [-4.53, 2.76, 7.32], [-6.56, 2.94, 9.2], [-15.48, -0.22, 9.39], [-13.05, 0.08, 11.67], [-4.5, 2.79, 11.59], [-6.36, 2.99, 13.65], [-15.43, -0.21, 13.65], [-12.98, -0.01, 15.74], [-4.49, 2.79, 15.74], [-6.36, 2.99, 17.83], [-15.43, -0.21, 17.83], [-12.98, -0.01, 19.91], [-4.49, 2.79, 19.91], [-6.36, 2.99, 22.0], [-15.43, -0.21, 22.0], [-13.0, 0.01, 24.17], [-4.52, 2.8, 24.11], [-6.49, 3.01, 26.14], [-15.46, -0.17, 25.98], [-13.34, -0.01, 28.43], [-4.52, 2.77, 28.28], [-8.94, 0.07, 7.59], [-9.13, -3.24, 7.32], [-11.16, -3.07, 9.2], [-11.16, -0.22, 9.39], [-8.73, 0.08, 11.67], [-9.1, -3.21, 11.59], [-10.96, -3.01, 13.65], [-11.11, -0.21, 13.65], [-8.66, -0.01, 15.74], [-9.09, -3.21, 15.74], [-10.96, -3.01, 17.83], [-11.11, -0.21, 17.83], [-8.66, -0.01, 19.91], [-9.09, -3.21, 19.91], [-10.96, -3.01, 22.0], [-11.11, -0.21, 22.0], [-8.75, 0.04, 24.06], [-9.11, -3.21, 24.06], [-11.01, -3.03, 26.25], [-11.23, -0.24, 26.37], [-8.57, 0.02, 28.62], [-9.02, -3.23, 28.17], [-4.62, 0.07, 7.59], [-13.17, 2.76, 7.32], [-6.84, -3.07, 9.2], [-6.84, -0.22, 9.39], [-4.41, 0.08, 11.67], [-4.78, -3.21, 11.59], [-6.64, -3.01, 13.65], [-6.79, -0.21, 13.65], [-4.34, -0.01, 15.74], [-13.13, 2.79, 15.74], [-6.64, -3.01, 17.83], [-6.79, -0.21, 17.83], [-4.34, -0.01, 19.91], [-4.77, -3.21, 19.91], [-6.64, -3.01, 22.0], [-6.79, -0.21, 22.0], [-4.39, -0.01, 24.03], [-13.11, 2.79, 24.08], [-6.71, -3.04, 26.26], [-6.73, -0.2, 26.43], [-4.43, 0.11, 28.05], [-13.21, 2.7, 28.24], [-3.63, 1.41, 48.68], [-2.63, -0.21, 47.65], [-3.61, -2.18, 47.8], [-10.83, 2.01, 47.12], [-0.72, 0.21, 46.63], [-5.24, -1.91, 45.85], [-7.04, -3.59, 45.22], [-2.26, 0.54, 44.59], [-3.81, -1.36, 43.8], [-10.8, 2.91, 43.36], [-9.45, -4.9, 42.76], [-5.24, -0.8, 42.15], [-6.72, -2.48, 41.75], [-2.3, 1.46, 40.91], [-4.0, -0.37, 40.32], [-10.77, 3.74, 39.63], [-9.7, -4.19, 38.89], [-5.17, 0.08, 38.45], [-6.42, -1.73, 37.85], [-13.73, 2.37, 37.24], [-3.69, 0.69, 36.84], [-2.43, -1.37, 36.0], [-12.49, 2.8, 35.4], [-5.17, 0.89, 34.78], [-9.2, 5.11, 34.03], [-5.26, -2.69, 33.53], [-3.5, 1.58, 33.01], [-2.34, -0.3, 32.43], [-3.65, -2.14, 32.06], [-8.6, -4.45, 31.52], [-1.58, 0.34, 30.48], [-4.98, -1.25, 30.18], [-9.39, 1.41, 48.68], [-8.39, -0.21, 47.65], [-9.37, -2.18, 47.8], [-8.23, -3.99, 47.12], [-6.48, 0.21, 46.63], [-11.0, -1.91, 45.85], [-3.88, 2.41, 45.22], [-8.02, 0.54, 44.59], [-9.56, -1.36, 43.8], [-8.2, -3.1, 43.36], [-6.29, 1.1, 42.76], [-10.99, -0.8, 42.15], [-12.48, -2.48, 41.75], [-8.06, 1.46, 40.91], [-9.76, -0.37, 40.32], [-8.17, -2.26, 39.63], [-6.54, 1.81, 38.89], [-10.93, 0.08, 38.45], [-12.18, -1.73, 37.85], [-11.13, -3.63, 37.24], [-9.45, 0.69, 36.84], [-8.19, -1.37, 36.0], [-9.89, -3.2, 35.4], [-10.81, 0.99, 34.69], [-6.67, -0.98, 33.98], [-11.08, -2.66, 33.59], [-9.14, 1.59, 32.88], [-8.1, -0.35, 32.34], [-9.57, -2.07, 32.01], [-4.98, 1.94, 30.94], [-6.99, 0.16, 30.46], [-11.22, -2.68, 30.0], [-15.15, 1.41, 48.68], [-14.15, -0.21, 47.65], [-6.21, 3.82, 47.8], [-5.07, 2.01, 47.12], [-12.24, 0.21, 46.63], [-7.84, 4.09, 45.85], [-9.64, 2.41, 45.22], [-13.78, 0.54, 44.59], [-15.32, -1.36, 43.8], [-5.04, 2.91, 43.36], [-12.05, 1.1, 42.76], [-7.83, 5.2, 42.15], [-9.32, 3.52, 41.75], [-13.82, 1.46, 40.91], [-15.51, -0.37, 40.32], [-13.93, -2.26, 39.63], [-12.3, 1.81, 38.89], [-16.69, 0.08, 38.45], [-9.02, 4.28, 37.85], [-7.97, 2.37, 37.24], [-15.21, 0.69, 36.84], [-13.95, -1.37, 36.0], [-6.73, 2.8, 35.4], [-8.13, -4.98, 34.61], [-12.41, -0.9, 34.05], [-7.86, 3.36, 33.53], [-14.78, 1.53, 32.72], [-13.65, -0.38, 32.25], [-6.34, 3.99, 31.9], [-10.66, 1.94, 30.74], [-12.19, -0.16, 30.53], [-7.88, 4.86, 30.18]], "relaxed_positions_A": [[-0.3, 0.07, 7.59], [-8.85, 2.76, 7.32], [-10.88, 2.94, 9.2], [-2.52, -0.22, 9.39], [-9.01, -5.92, 11.67], [-8.82, 2.79, 11.59], [-10.68, 2.99, 13.65], [-2.47, -0.21, 13.65], [-8.38, 5.99, 15.74], [-8.81, 2.79, 15.74], [-10.68, 2.99, 17.83], [-2.47, -0.21, 17.83], [-8.38, 5.99, 19.91], [-8.81, 2.79, 19.91], [-10.68, 2.99, 22.0], [-2.47, -0.21, 22.0], [-0.08, 0.03, 23.96], [-8.84, 2.76, 24.15], [-10.9, 2.83, 26.48], [-2.43, -0.26, 26.2], [-9.06, -5.92, 27.88], [-9.09, 2.65, 28.57], [-13.26, 0.07, 7.59], [-4.53, 2.76, 7.32], [-6.56, 2.94, 9.2], [-15.48, -0.22, 9.39], [-13.05, 0.08, 11.67], [-4.5, 2.79, 11.59], [-6.36, 2.99, 13.65], [-15.43, -0.21, 13.65], [-12.98, -0.01, 15.74], [-4.49, 2.79, 15.74], [-6.36, 2.99, 17.83], [-15.43, -0.21, 17.83], [-12.98, -0.01, 19.91], [-4.49, 2.79, 19.91], [-6.36, 2.99, 22.0], [-15.43, -0.21, 22.0], [-12.98, 0.03, 24.15], [-4.52, 2.78, 24.1], [-6.5, 3.0, 26.1], [-15.46, -0.19, 25.96], [-13.31, -0.05, 28.32], [-4.56, 2.78, 28.24], [-8.94, 0.07, 7.59], [-9.13, -3.24, 7.32], [-11.16, -3.07, 9.2], [-11.16, -0.22, 9.39], [-8.73, 0.08, 11.67], [-9.1, -3.21, 11.59], [-10.96, -3.01, 13.65], [-11.11, -0.21, 13.65], [-8.66, -0.01, 15.74], [-9.09, -3.21, 15.74], [-10.96, -3.01, 17.83], [-11.11, -0.21, 17.83], [-8.66, -0.01, 19.91], [-9.09, -3.21, 19.91], [-10.96, -3.01, 22.0], [-11.11, -0.21, 22.0], [-8.72, 0.04, 24.04], [-9.13, -3.2, 24.06], [-11.02, -3.05, 26.27], [-11.23, -0.24, 26.37], [-8.57, -0.02, 28.58], [-9.03, -3.24, 28.16], [-4.62, 0.07, 7.59], [-13.17, 2.76, 7.32], [-6.84, -3.07, 9.2], [-6.84, -0.22, 9.39], [-4.41, 0.08, 11.67], [-4.78, -3.21, 11.59], [-6.64, -3.01, 13.65], [-6.79, -0.21, 13.65], [-4.34, -0.01, 15.74], [-13.13, 2.79, 15.74], [-6.64, -3.01, 17.83], [-6.79, -0.21, 17.83], [-4.34, -0.01, 19.91], [-4.77, -3.21, 19.91], [-6.64, -3.01, 22.0], [-6.79, -0.21, 22.0], [-4.39, -0.0, 24.0], [-13.1, 2.8, 24.07], [-6.73, -3.02, 26.23], [-6.72, -0.18, 26.39], [-4.43, 0.14, 28.02], [-13.25, 2.67, 28.22], [-3.64, 1.42, 48.66], [-2.65, -0.19, 47.62], [-3.62, -2.17, 47.78], [-10.84, 2.02, 47.1], [-0.73, 0.23, 46.6], [-5.25, -1.9, 45.83], [-7.05, -3.58, 45.19], [-2.27, 0.55, 44.57], [-3.82, -1.35, 43.78], [-10.81, 2.92, 43.33], [-9.46, -4.89, 42.73], [-5.25, -0.79, 42.13], [-6.73, -2.47, 41.73], [-2.31, 1.47, 40.89], [-4.01, -0.36, 40.29], [-10.78, 3.75, 39.6], [-9.71, -4.18, 38.86], [-5.18, 0.09, 38.42], [-6.43, -1.71, 37.82], [-13.74, 2.38, 37.22], [-3.7, 0.7, 36.82], [-2.44, -1.36, 35.98], [-12.5, 2.81, 35.38], [-5.18, 0.9, 34.75], [-9.21, 5.14, 34.01], [-5.26, -2.67, 33.5], [-3.51, 1.61, 32.98], [-2.36, -0.28, 32.41], [-3.66, -2.1, 32.01], [-8.55, -4.43, 31.43], [-1.59, 0.39, 30.46], [-5.04, -1.28, 30.13], [-9.4, 1.42, 48.66], [-8.41, -0.19, 47.62], [-9.38, -2.17, 47.78], [-8.24, -3.98, 47.1], [-6.49, 0.23, 46.6], [-11.01, -1.9, 45.83], [-3.89, 2.43, 45.19], [-8.03, 0.55, 44.57], [-9.58, -1.35, 43.78], [-8.21, -3.08, 43.33], [-6.3, 1.12, 42.73], [-11.01, -0.79, 42.13], [-12.49, -2.47, 41.73], [-8.07, 1.47, 40.89], [-9.77, -0.36, 40.29], [-8.19, -2.25, 39.6], [-6.55, 1.83, 38.86], [-10.94, 0.09, 38.42], [-12.19, -1.71, 37.82], [-11.14, -3.62, 37.22], [-9.46, 0.7, 36.82], [-8.2, -1.36, 35.98], [-9.9, -3.19, 35.38], [-10.81, 1.0, 34.65], [-6.68, -0.97, 33.94], [-11.08, -2.63, 33.56], [-9.14, 1.61, 32.86], [-8.12, -0.34, 32.32], [-9.57, -2.06, 31.98], [-5.0, 1.96, 30.91], [-7.01, 0.17, 30.43], [-11.25, -2.66, 29.98], [-15.16, 1.42, 48.66], [-14.16, -0.19, 47.62], [-6.22, 3.84, 47.78], [-5.08, 2.02, 47.1], [-12.25, 0.23, 46.6], [-7.85, 4.1, 45.83], [-9.65, 2.43, 45.19], [-13.79, 0.55, 44.57], [-15.34, -1.35, 43.78], [-5.05, 2.92, 43.33], [-12.06, 1.12, 42.73], [-7.85, 5.21, 42.13], [-9.33, 3.53, 41.73], [-13.83, 1.47, 40.89], [-15.53, -0.36, 40.29], [-13.94, -2.25, 39.6], [-12.31, 1.83, 38.86], [-16.7, 0.09, 38.42], [-9.03, 4.29, 37.82], [-7.98, 2.38, 37.22], [-15.22, 0.7, 36.82], [-13.96, -1.36, 35.98], [-6.74, 2.81, 35.38], [-8.13, -4.95, 34.57], [-12.42, -0.88, 34.01], [-7.87, 3.38, 33.51], [-14.78, 1.55, 32.69], [-13.67, -0.37, 32.21], [-6.36, 4.01, 31.88], [-10.71, 1.94, 30.75], [-12.21, -0.16, 30.48], [-8.01, 4.78, 30.19]], "largest_force_eV_per_A": 0.018}, "notes_on_the_results": {"warnings": ["The slab of AgAlS₂ carries a field, by which its levels are put 0.12 eV lower at the interface than in its middle. The values are less sure for that.", "The comparison with measurements had no search of the whole zone, and took every spin–orbit shift from r²SCAN, so it doesn't test how the edges of GeTe are found here."]}, "run_times": ["structure search with the learned potential PET-MAD and D3 (184 atoms): 406 s on 16 vCPUs (AMD EPYC).", "r²SCAN+rVV10 potentials and edges of a bulk crystal in our DFT code, 2 runs (2 to 8 atoms): 5 to 11 s each on 16 vCPUs (AMD EPYC).", "HSE06 band edges of a bulk crystal in our DFT code, 2 runs (2 to 8 atoms): 9 to 11 s each on 16 vCPUs (AMD EPYC).", "r²SCAN+rVV10 relaxation of a slab in our DFT code, 5 runs (88 to 184 atoms): 90 to 543 s each on 16 vCPUs (Intel Xeon).", "r²SCAN+rVV10 single point of a slab in our DFT code, 5 runs (88 to 184 atoms): 46 to 253 s each on 16 vCPUs (Intel Xeon).", "HSE06 band edges of GeTe, at listed points and over the zone, in our DFT code (2 atoms): 11 s on 16 vCPUs (AMD EPYC).", "HSE06 band edges of GeTe over the zone, without and with spin–orbit coupling, each started from r²SCAN, in our DFT code (2 atoms): 110 s on 16 vCPUs (Intel Xeon).", "HSE06 band edges of AgAlS₂, at listed points and over the zone, in our DFT code (8 atoms): 13 s on 16 vCPUs (AMD EPYC)."]}